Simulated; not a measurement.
{"property": "segregation of a dopant, solute or vacancy to a planar fault", "host": "RuAl", "host_structure": "B2", "fault": "top of the slip by [0 0 1] on (1 1 0)", "guest": "a vacancy of Ru", "series": ["Guests on sites of Ru at the top of the slip by [0 0 1] on (1 1 0) in B2 RuAl"], "definition": "A segregation energy is that of the cell with the guest at a site, less that with it at the reference, 9.5 Å from the fault's middle. A negative one means that the fault binds the guest. The crystal has slipped by 0.50 of the vector, where its energy is highest, so a negative one lowers the barrier to slip.", "method": "r²SCAN, with plane waves and PAW, in a fixed periodic cell of 120 sites, in which the faults lie 21 Å apart and the guest 8.4 Å from its images. The learned potential PET-MAD, which knows no charge, relaxed 15 starts, with the guest or its neighbours pushed off each site. r²SCAN relaxed every atom, from each ideal site, keeping each start's symmetry, with each atomic plane's centre held sideways. The plane waves faded out smoothly about a cutoff of 450 eV, with Gaussian smearing of 0.2 eV, and energies are taken to zero width. It was relaxed on 3×3×1 k-points, and its energy is on 9×8×3. The DFT code's search for lower electronic states ran on each final structure, on the coarser mesh, and included magnetic ones. PBEsol and RPBE repeated the main sites as single points on r²SCAN's structures, at 360 and 360 eV. The structures were scaled by 0.998 for PBEsol and 1.013 for RPBE, which brings the pure host to that functional's own volume. There is no spin–orbit coupling, and no vibration or temperature. Neighbours are listed out to 3.15 Å, or to 1.22 times the nearest one's distance if that is more.", "known_errors": "These segregation energies haven't been checked against measurements. Wider or longer cells, or denser k-meshes, moved the energies of ten substitutional solutes in nonmagnetic elemental metals by 0.005 eV (5%) on average, and at most by 0.02. Larger cells weren't tried in compounds. A search with three times the starts and no symmetry changed one of 13 cases drawn at random, none of them an interstitial, by over 0.01 eV. That was Ni in TiN, by 0.06, which can leave its site in several directions. A metal's expansion is an estimate, corrected by the finer mesh's stress and a guessed stiffness, and can differ by 0.05 Å from its relaxed structure's.", "doubts": ["Some of these results are doubtful; see the notes after them."], "segregation_energy_on_the_site_nearest_the_fault's_middle_eV": {"r2SCAN": -0.552, "PBEsol": -0.731, "RPBE": -0.605}, "agreement": "The methods agree on the sign. They span 0.179, or 28% of their mean size.", "sites": [{"height_ang": -0.91, "segregation_energy_eV": {"r2SCAN": -0.552, "PBEsol": -0.731, "RPBE": -0.605}, "r2SCAN": {"without_the_guest": {"neighbours_ang": "1 Al at 2.441, 4 Al at 2.602, 2 Al at 2.675, 2 Ru at 2.983, 2 Ru at 3.102", "bader_charge_e": -1.7, "moment_muB": 0.39}, "neighbours_ang": "1 Al at 2.185, 2 Al at 2.547, 2 Al at 2.552, 2 Al at 2.683, 1 Ru at 3.048, 1 Ru at 3.053, 2 Ru at 3.118", "segregation_on_the_coarser_mesh_eV": -0.533}}, {"height_ang": -3.19, "segregation_energy_eV": {"r2SCAN": -0.092, "PBEsol": -0.19, "RPBE": -0.142}, "r2SCAN": {"without_the_guest": {"neighbours_ang": "2 Al at 2.470, 6 Al at 2.583, 2 Ru at 2.954, 2 Ru at 2.983, 2 Ru at 3.102", "bader_charge_e": -2.39, "moment_muB": 0.03}, "neighbours_ang": "2 Al at 2.331, 5 Al at 2.584, 1 Al at 2.589, 3 Ru at 2.955, 1 Ru at 2.963, 2 Ru at 3.121", "segregation_on_the_coarser_mesh_eV": -0.115}}, {"height_ang": -5.26, "segregation_energy_eV": {"r2SCAN": 0.064}, "r2SCAN": {"without_the_guest": {"neighbours_ang": "6 Al at 2.585, 2 Al at 2.595, 2 Ru at 2.954, 2 Ru at 2.983, 2 Ru at 3.007", "bader_charge_e": -2.11, "moment_muB": -0.01}, "neighbours_ang": "6 Al at 2.602, 2 Al at 2.606, 2 Ru at 2.926, 2 Ru at 2.965, 2 Ru at 3.003", "segregation_on_the_coarser_mesh_eV": 0.055}}, {"height_ang": -7.4, "segregation_energy_eV": {"r2SCAN": -0.036}, "r2SCAN": {"without_the_guest": {"neighbours_ang": "4 Al at 2.580, 4 Al at 2.584, 2 Ru at 2.969, 2 Ru at 2.983, 2 Ru at 3.007", "bader_charge_e": -2.14, "moment_muB": -0.01}, "neighbours_ang": "3 Al at 2.582, 1 Al at 2.585, 4 Al at 2.594, 3 Ru at 2.964, 1 Ru at 2.971, 2 Ru at 3.000", "segregation_on_the_coarser_mesh_eV": -0.038}}, {"height_ang": -9.49, "role": "the reference", "stands_at_eV": 0.0, "r2SCAN": {"without_the_guest": {"neighbours_ang": "6 Al at 2.583, 2 Al at 2.592, 2 Ru at 2.969, 2 Ru at 2.983, 2 Ru at 2.992", "bader_charge_e": -2.1, "moment_muB": 0.01}, "neighbours_ang": "2 Al at 2.572, 4 Al at 2.583, 2 Al at 2.595, 2 Ru at 2.964, 2 Ru at 2.974, 2 Ru at 2.998"}}], "clean_fault_r2SCAN": {"energy_mJ_per_m2": 1130, "expansion_along_the_normal_ang": 0.31, "volume_for_each_site_ang3": 13.47}, "perfect_crystal_r2SCAN": {"space_group": "Pm-3m (221)", "unstrained_cell_to_which_the_indices_refer": {"a_ang": 2.983, "b_ang": 2.983, "c_ang": 2.983, "alpha": 90.0, "beta": 90.0, "gamma": 90.0}, "bulk_modulus_at_fixed_shape_and_sites_GPa": 220}, "structures_r2SCAN": {"about": "The atoms are those nearest the guest, in Å from it, with z along the fault's normal.", "cell_ang": [[0.0, 8.438, 0.0], [-8.95, 0.0, 0.0], [-1.492, 0.0, 21.407]], "at_a_height_of_-0.91_ang": ["Al 0.000 0.000 2.185", "Al 1.464 -2.065 -0.285", "Al 1.464 2.065 -0.285", "Al -1.466 -2.069 -0.287", "Al -1.466 2.069 -0.287", "Al 1.525 0.000 -2.206", "Al -1.524 0.000 -2.210", "Ru -3.048 0.000 0.006", "Ru 3.053 0.000 0.012", "Ru 0.000 -2.112 -2.294", "Ru 0.000 2.112 -2.294", "Ru -1.541 -2.135 2.146", "Ru -1.541 2.135 2.146", "Ru 1.544 -2.135 2.150", "Ru 1.544 2.135 2.150", "Al 2.978 0.000 2.432", "Al -2.981 0.000 2.429", "Ru -0.001 4.219 0.011", "Ru 2.968 -2.109 -2.255", "Ru 2.968 2.109 -2.255", "Ru -2.967 -2.108 -2.257", "Ru -2.967 2.108 -2.257", "Ru 0.000 0.000 -4.296", "Ru -1.460 0.000 4.349", "Ru 1.459 0.000 4.352"], "at_the_reference": ["Al 1.493 0.000 -2.093", "Al -1.494 0.000 -2.093", "Al 1.486 -2.112 -0.020", "Al 1.486 2.112 -0.020", "Al -1.486 -2.112 -0.020", "Al -1.486 2.112 -0.020", "Al 1.496 0.000 2.120", "Al -1.495 0.000 2.121", "Ru 0.000 -2.106 2.086", "Ru 0.000 2.106 2.086", "Ru -2.974 0.000 0.005", "Ru 2.975 0.000 0.003", "Ru 0.000 -2.112 -2.127", "Ru 0.000 2.112 -2.127", "Ru 0.000 0.000 -4.176", "Ru 2.970 -2.102 2.073", "Ru 2.970 2.102 2.073", "Ru -2.970 -2.102 2.073", "Ru -2.970 2.102 2.073", "Ru 0.001 0.000 4.203", "Ru 2.970 -2.102 -2.117", "Ru 2.970 2.102 -2.117", "Ru -2.970 -2.102 -2.116", "Ru -2.970 2.102 -2.116", "Ru 0.000 4.219 -0.003"]}, "notes_on_the_results": {"doubts": ["The two farthest sites differ by 0.036 eV, or 7% of the largest energy near the fault, so the reference is that uncertain.", "r²SCAN gave the host's atoms moments of up to 0.4 μB, though it isn't a magnet, and magnetised the fault even without a guest. It tends to overstate metals' magnetism.", "This is the straight path's top. Without a guest, a path that relaxes sideways is 9% lower in r²SCAN."]}, "run_times": ["r²SCAN relaxation of the perfect crystal, in the DFT code (2 atoms): 15 s on 8 vCPUs (AMD EPYC).", "r²SCAN single points of the perfect crystal, in the DFT code (20 atoms): 61 s on 8 vCPUs (AMD EPYC).", "r²SCAN relaxations and single points along a slip, in the DFT code (20 atoms): 681 s on 16 vCPUs (AMD EPYC).", "a search of a guest's sites and forms on the learned potential PET-MAD (120 atoms): 35 s on 16 vCPUs (Intel Xeon).", "r²SCAN runs of the wide cell without a guest, in the DFT code, 2 runs (120 atoms): 256 to 501 s each on 16 vCPUs (Intel Xeon).", "r²SCAN relaxation and single point of a guest at one site, in the DFT code, 5 runs (119 atoms): 2,043 to 5,291 s each on 32 vCPUs (AMD EPYC, AMD EPYC 9755, Intel Xeon).", "PBEsol search for the perfect crystal's volume, in the DFT code (2 atoms): 6 s on 8 vCPUs (AMD EPYC).", "PBEsol single points on r²SCAN's structures, in the DFT code, 3 runs (119 atoms): 659 to 768 s each on 16 vCPUs (AMD EPYC, Intel Xeon, Intel Xeon 6975P-C).", "RPBE search for the perfect crystal's volume, in the DFT code (2 atoms): 9 s on 8 vCPUs (AMD EPYC).", "RPBE single points on r²SCAN's structures, in the DFT code, 3 runs (119 atoms): 665 to 701 s each on 32 vCPUs (AMD EPYC 9755)."]}